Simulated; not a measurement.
{"formula": "ZnSe", "space_group": "P6_3mc", "property": "Bader charges", "method": {"name": "r²SCAN, with Bader's analysis of the density", "program": "our DFT code", "known_error": "In our tests on over 100 crystals, our DFT code's and VASP's mean charges of an element differed by 0.01 e in the median, and by about 0.3 e at most, in perchlorates, where our DFT code's match a calculation with all the electrons."}, "notes": ["A Bader charge is not an oxidation state: in a salt it's usually smaller, and in an alloy it also counts how the atoms share the space.", "Our own script averages the atoms' charges, and gives any maximum of the density on a bond between two like atoms of a non-metal or metalloid to those atoms.", "The remaining notes are on the crystal's structure and ground state.", "A crystal with this formula and space group has been made, but this one began from another, predicted structure, and needn't have the same arrangement of atoms.", "The gap in r²SCAN is typically 20 to 30% too narrow, by our tests."], "structure": {"cell": {"a": 4.005, "c": 32.732}, "sites": [["Zn", "2a", 0, 0, 0], ["Zn", "2a", 0, 0, 0.2003], ["Zn", "2b", "1/3", "2/3", 0.1001], ["Zn", "2b", "1/3", "2/3", 0.4001], ["Zn", "2b", "1/3", "2/3", 0.8002], ["Se", "2a", 0, 0, 0.075], ["Se", "2a", 0, 0, 0.2752], ["Se", "2b", "1/3", "2/3", 0.1752], ["Se", "2b", "1/3", "2/3", 0.475], ["Se", "2b", "1/3", "2/3", 0.8751]], "relaxed_in": "r²SCAN", "starting_structure": "a guess, made by putting other elements into another crystal's structure, and relaxing or resizing it with learned potentials"}, "values": {"mean_charges_e": {"Zn": 0.83, "Se": -0.83}, "mean_basin_volumes_Å3": {"Zn": 14.6, "Se": 30.8}}, "ground_state": {"method": "r²SCAN", "program": "our DFT code", "energy_above_hull_meV_per_atom": 0, "magnetic_order": "none"}, "run_times": {"this_property": ["Our DFT code, r²SCAN single point with Bader charges (20 atoms, 162 k-points): 69 s on 4 vCPUs (AMD EPYC)."]}}